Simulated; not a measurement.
{"property": "how strain changes a point defect's energies", "host": "wurtzite GaN", "formula": "GaN", "defect": "a vacancy of N paired with an interstitial H", "symbol": "v_N–H_i", "method": "Plane-wave PAW DFT, in a supercell of 156 sites with one k-point away from Γ, Gaussian smearing of 0.01 eV and no symmetry, at 0 K and without vibrations, dispersion or spin–orbit coupling. Each charge starts from its own lowest site, structure and spin, which a search of many sites, rebonded shapes and random moves had found in r²SCAN and HSE06, without strain and with an older build. HSE06 relaxed the atoms to 0.005 eV/Å without strain, and to 0.01 at each strain of the series. DD-r²SCAN and r²SCAN each moved the atoms again, without strain. Each method has its own lattice and elastic constants, and its cutoff's middle is 510 eV in HSE06, 570 eV in DD-r²SCAN and 570 eV in r²SCAN. DD-r²SCAN is a dielectric-dependent global hybrid on r²SCAN, whose 18.4% of exact exchange is the inverse of r²SCAN's optical permittivity. G₀W₀ gives only the slope of the host's gap, on r²SCAN's orbitals and lattice and among 6×6×2 k-points, and warned that its gap or screening isn't converged. Each relaxed cell was searched for lower electronic states. A strained one starts from the unstrained structure and magnetic order, so another form may come lower under strain. Dipoles come from the stress less the perfect supercell's, averaged over the defect's own symmetry.", "known_error": "Against measurements, and as a share of their mean size, HSE06 missed the volumes of 12 dopants in Si, Ge, GaAs and diamond by 20% on average, the pressure shifts of 16 levels in Si, Ge, GaAs and InP by 19%, and the traceless dipoles of 6 defects in Si and diamond by 26%, with every clear sign right. Most of those levels' shifts are largely the band's own. No other host was checked, and so no oxide or nitride.", "definitions": "Strain and stress are positive in tension. The conventional cell's a lies along x and its b in the plane of x and y, and tensors are listed as xx, yy, zz, yz, xz and xy. The elastic dipole is minus the formation energy's slope in the strain, with the atoms' chemical potentials fixed. The relaxation volume is that energy's slope in the pressure, where 1 Å³ is 6.24 meV/GPa. It's the crystal's change of volume at a fixed number of sites. An atom's listed neighbours are only its nearest, and may leave out bonds that are over about a tenth longer. So these volumes and the series leave out the new site that a vacancy's atom may take elsewhere, which its formation volume and enthalpy would include. Under biaxial strain the crystal is a film on the named plane with a free face, and under uniaxial stress a bar along the named direction with free sides, both by linear elasticity. Slopes are for the printed orientation under each equivalent plane or direction. The series takes at each sign the one that lowers the energy most, as if the defect could turn. The values hold only for the printed form and its copies under the host's symmetry. Any form on an unlike site or along an unlike bond (basal instead of along c, or the reverse) wasn't strained, though it can lie close in energy and have slopes of the other sign.", "notes": ["By the search it can also take the charge +2, at which it wasn't strained."], "host_crystal": {"space_group": "P6_3mc", "a_b_c_Å": {"HSE06": [3.185, 3.185, 5.178], "DD-r²SCAN": [3.171, 3.171, 5.157], "r²SCAN": [3.184, 3.184, 5.184]}, "volume_per_atom_Å3": {"HSE06": 11.37, "DD-r²SCAN": 11.23, "r²SCAN": 11.38}, "bulk_modulus_GPa": {"HSE06": 199, "DD-r²SCAN": 209, "r²SCAN": 196}, "elastic_constants_in_HSE06_GPa": {"C11": 368, "C12": 134, "C13": 96, "C33": 402, "C44": 101, "C66": 117}, "band_gap_eV": {"HSE06": 3.22, "DD-r²SCAN": 3.81, "r²SCAN": 2.37}, "gap_under_pressure_meV_per_GPa": {"HSE06": 38.6, "DD-r²SCAN": 37.6, "r²SCAN": 35.7, "G₀W₀": 46.2}}, "states": [{"charge": 0, "net_spin_μB": 0, "structure_in_HSE06": {"point_group_within_0.1_Å": "m", "in_words": "One H lies between the sites, with 2 Ga at 1.68 Å. A site of N, which in the perfect crystal has 4 neighbours at a mean 1.95 Å, is empty, with 2 Ga at 1.80 to 1.82 Å and 2 Ga at 2.11 to 2.12 Å from its middle.", "nearest_atoms_Å": ["H 0.00 -0.49 0.33", "Ga 1.67 -0.57 0.40", "Ga -1.67 -0.57 0.40", "Ga 0.00 2.25 0.07", "Ga 0.00 0.68 -2.15"]}, "Bader_charges_and_volumes_in_HSE06": "H -0.54 e and 6.2 Å³; the perfect host's Ga +1.69 e and 9.1 Å³; the perfect host's N -1.69 e and 13.7 Å³", "elastic_dipole_eV": {"HSE06": [0.4, 6.2, 0.7, -6.0, 0.0, 0.0], "DD-r²SCAN": [0.1, 6.3, 0.5, -6.2, 0.0, 0.0], "r²SCAN": [0.1, 6.0, 0.5, -5.9, 0.0, 0.0]}, "relaxation_volume_Å3": {"HSE06": 1.9, "DD-r²SCAN": 1.7, "r²SCAN": 1.8}, "slopes_of_the_formation_energy": {"meV_per_%_of_biaxial_strain": {"(0 0 1)": {"HSE06": -62, "DD-r²SCAN": -61, "r²SCAN": -59}}, "meV_per_%_of_strain_under_uniaxial_stress": {"[1 0 0]": {"HSE06": 17, "DD-r²SCAN": 20, "r²SCAN": 19}, "[1 1 0], [0 1 0]": {"HSE06": -40, "DD-r²SCAN": -41, "r²SCAN": -39}}}}], "agreement_of_the_methods": "Each of the defect's volumes and slopes has 3 methods. Of the 4 that aren't close to zero, they agree on every sign, and their range is a median 8% of the largest size.", "series_in_HSE06": {"hydrostatic_pressure": {"volume_change_%": [-1.5, 0.0, 1.5], "pressure_GPa": [3.09, 0.0, -2.88], "band_gap_eV": [3.341, 3.225, 3.11], "charge_0": {"change_in_formation_energy_meV": [32, 0, -40], "mean_distance_from_H_to_its_2_nearest_Ga_Å": [1.665, 1.676, 1.688], "mean_distance_from_an_empty_site_of_N_to_its_neighbours_Å": [1.946, 1.964, 1.981]}}, "biaxial_strain_on_(0 0 1)": {"strain_%": [-2.0, -1.0, 0.0, 1.0, 2.0], "stress_GPa": [-9.77, -4.71, 0.0, 4.37, 8.4], "volume_change_per_unit_strain": 1.52, "band_gap_eV": [3.321, 3.282, 3.225, 3.094, 2.944], "charge_0": {"change_in_formation_energy_meV": [79, 51, 0, -72, -162], "mean_distance_from_H_to_its_2_nearest_Ga_Å": [1.639, 1.657, 1.676, 1.698, 1.721], "mean_distance_from_an_empty_site_of_N_to_its_neighbours_Å": [1.931, 1.947, 1.964, 1.98, 1.996]}}, "uniaxial_stress_along_[1 0 0]_unless_another_is_named": {"strain_%": [-1.0, 0.0, 1.0], "stress_GPa": [-3.15, 0.0, 3.02], "volume_change_per_unit_strain": 0.52, "band_gap_eV": [3.206, 3.225, 3.166], "charge_0": {"direction": ["[1 0 0]", null, "[1 1 0]"], "change_in_formation_energy_meV": [-21, 0, -47], "mean_distance_from_H_to_its_2_nearest_Ga_Å": [1.663, 1.676, 1.681], "mean_distance_from_an_empty_site_of_N_to_its_neighbours_Å": [1.961, 1.964, 1.97]}}}, "run_times": ["HSE06 relaxation and search for lower states of the perfect supercell, in the DFT code (156 atoms): 30 s on one H200.", "HSE06 relaxation and search for lower states, in the DFT code (156 atoms): 36 s on one H200.", "HSE06 relaxations and searches for lower states under strain of the perfect supercell, in the DFT code, 3 runs (156 atoms): 46 to 88 s each on one H200.", "HSE06 relaxations and searches for lower states under strain of the perfect supercell, in the DFT code (156 atoms): 52 s on one H100.", "HSE06 relaxations and searches for lower states under strain, in the DFT code (156 atoms): 189 s on one H100.", "DD-r²SCAN relaxation and search for lower states of the perfect supercell, in the DFT code (156 atoms): 40 s on one H200.", "DD-r²SCAN relaxation and search for lower states, in the DFT code (156 atoms): 38 s on one H200.", "r²SCAN relaxation and search for lower states of the perfect supercell, in the DFT code (156 atoms): 181 s on 8 vCPUs (AMD EPYC).", "r²SCAN relaxation and search for lower states, in the DFT code (156 atoms): 168 s on 8 vCPUs (AMD EPYC)."]}